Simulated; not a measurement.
{"formula": "Y2VRu3", "space_group": "Cmmm", "property": "orbital make-up of the electronic states", "method": {"name": "r²SCAN, with Löwdin's projections of the states", "program": "our DFT code", "known_error": "In our tests on 61 crystals, our DFT code and VASP agreed within 0.05 eV on a centre and 1 point on a share nine times in ten, but another choice of orbitals often changes a share by 10 to 60% of itself, and typically moves a centre by 0.1 eV, or by 0.3 for an early metal's d and 0.7 for a metal's p."}, "notes": ["Our DFT code projects the states on free atoms' orbitals, made orthogonal by Löwdin's method, and our own script averages over energy, so counts and shares are approximate.", "A shell's centre is the mean energy of the middle 80% of its filled states, over all its element's atoms, and its marks are the means around their 10% and 90% points. Its count includes its share of the bonds, so a formally empty shell has one too.", "Energies are from the Fermi level, and states are counted down to −12 eV, or −17 for Y 4d and V 3d. A shell may have gaps between its marks, so its centre is a mean and needn't be a level. Weight in a distant band can pull a mark far out, and the centre too.", "Densities of states are of both spins, and are converged to about 5%, except beside narrow peaks and in dips. Those at the Fermi level are averaged over about 0.1 eV, so beside a steep edge they take in its tail.", "The rest of the states lies in shells that aren't named, such as most elements' outer s, or in no orbital, as between the atoms. Most metals' empty p shells aren't projected on, so their neighbours' counts and shares take in part of that weight.", "The d shell of Y is wide enough to take in part of the neighbours' states, so its weight in the filled states and at the Fermi level can be too high."], "caution": "The crystal's structure or ground state is in some doubt; see the notes after the results.", "values": {"filled_shells": {"Y 4d": {"electrons_per_atom": 2.1, "centre_eV": -2.27, "lower_mark_eV": -3.8, "upper_mark_eV": -0.7}, "V 3d": {"electrons_per_atom": 3.7, "centre_eV": -2.41, "lower_mark_eV": -3.8, "upper_mark_eV": -0.7}, "Ru 4d": {"electrons_per_atom": 7.4, "centre_eV": -2.21, "lower_mark_eV": -3.7, "upper_mark_eV": -0.9}}, "states_at_the_fermi_level_per_eV_per_atom": 0.32, "mean_states_per_eV_per_atom_in_ranges_from_the_fermi_level": {"−1.5 to 0 eV": 1.08, "−0.3 to 0 eV": 0.36, "0 to 0.3 eV": 0.32, "0 to 1.5 eV": 1.12}, "shares_at_the_fermi_level_percent": {"Ru 4d": 43, "Y 4d": 18, "V 3d": 17, "the rest": 23}, "states_at_the_fermi_level_per_eV_per_atom_of_its_element": {"Y 4d": 0.17, "V 3d": 0.32, "Ru 4d": 0.28}}, "structure": {"cell": {"a": 4.576, "b": 13.705, "c": 6.669}, "sites": [["Y", "2a", 0, 0, 0], ["Y", "2d", 0, 0, 0.5], ["Y", "4i", 0, 0.3344, 0], ["V", "4j", 0, 0.3279, 0.5], ["Ru", "4l", 0, 0.5, 0.2735], ["Ru", "8n", 0, 0.177, 0.2847]], "relaxed_in": "r²SCAN", "starting_structure": "a guess, made by putting other elements into a known structure and scaling its cell"}, "ground_state": {"method": "r²SCAN", "program": "our DFT code", "energy_above_hull_meV_per_atom": 103, "magnetic_order": "none"}, "notes_on_the_results": {"notes": ["Within 1.5 eV of the Fermi level the density of states, per eV and atom and averaged over about 0.1 eV, is highest (1.94) at +0.80 eV. It stays above half of that from +0.58 to +1.48 eV. Within 1.5 eV of the Fermi level it is lowest (0.31) at +0.10 eV.", "The remaining notes are on the crystal's structure and ground state.", "The crystal lies 103 meV per atom above another structure of this formula, one built by analogy with a form of Y₂NpRu₃, in space group P6_3/mmc."]}, "run_times": {"this_property": ["Our DFT code, r²SCAN single point with density of states (12 atoms, 384 k-points, 2,250-point k-mesh for the density of states): 83 s on 16 vCPUs (Intel Xeon)."]}}